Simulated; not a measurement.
{"property": "segregation of a dopant, solute or vacancy to a planar fault", "host": "AlSb", "host_structure": "zinc-blende", "fault": "intrinsic stacking fault on (1 1 1)", "guest": "a vacancy of Sb, at a charge of +1", "series": ["Guests on sites of Sb at the intrinsic stacking fault on (1 1 1) in zinc-blende AlSb"], "definition": "A segregation energy is that of the cell with the guest at a site, less that with it at the reference, 13.8 Å from the fault's middle. A negative one means that the fault binds the guest. The cell has a uniform background of opposite charge, and no free carriers. The record is for this charge alone, which needn't be the stable one. The fault is polar: in r²SCAN an electron's potential energy steps by +0.005 eV across it, as the height rises towards the cation face. So a positive guest lies 0.005 eV higher anywhere below the fault, until free carriers screen the step. Its energies are shifted to count from the crystal on the other side, with the repeated cell's own field taken out. Every method takes r²SCAN's step, so they agree more than they otherwise would. ", "method": "r²SCAN in VASP 6.6.1, with plane waves and PAW, in a fixed periodic cell of 192 sites, in which the faults lie 29 Å apart and the guest 15.1 Å from its images. The learned potential PET-MAD, which knows no charge, relaxed 15 starts, with the guest or its neighbours pushed off each site. r²SCAN relaxed every atom, from each ideal site and from a form off it, shaken and without symmetry. It took the PAW files Sb_GW and Al, and our own optimiser moved the atoms. Any Bader charges are critic2's, on VASP's grid, and any moments are within the PAW spheres. The plane waves had a cutoff of 350 eV, with Gaussian smearing of 0.01 eV, and energies are taken to zero width. The k-mesh was 2×2×1, shifted off Γ. Each final structure was run with and without spin, unless it had closed shells and a gap of over 0.4 eV, and the lower state kept. HSE06 and PBEsol repeated the main sites as single points on r²SCAN's structures, at 350 and 350 eV. The structures were scaled by 0.998 for PBEsol, which brings the pure host to that functional's own volume. HSE06 began from r²SCAN's spin, at the one k-point (¼, ¼, ¼) and with a coarser grid for the orbitals, and its energies add r²SCAN's change from those to its own mesh and grid. There is no spin–orbit coupling, and no vibration or temperature. Neighbours are listed out to 3.26 Å, or to 1.22 times the nearest one's distance if that is more. The clean fault's and the perfect crystal's values are from smaller cells, with their own meshes and cutoffs. VASP's warning BRMIX is harmless where it comes from starting a charged cell with neutral atoms' densities.", "known_errors": "No segregation energy has been checked against a measurement. Wider or longer cells moved ten guests' energies by 0.003 eV (3%) on average, and at most by 0.019. A search with about three times the starts, and harder shakes, changed one of 32 cases drawn at random by over 0.01 eV: an interstitial H, by 0.08. None of those guests had a lone pair. Any checks and tests that are quoted were made in another program, our DFT code, on like cells. On 33 cases in semiconductors, the two programs' segregation energies differed on average by 0.005 eV (2%) in r²SCAN and 0.004 (2%) in HSE06, and at most by 0.04 of 1.5 eV.", "doubts": ["Some of these results are doubtful; see the notes after them."], "segregation_energy_on_the_site_nearest_the_fault's_middle_eV": {"r2SCAN": -0.068, "HSE06": -0.086, "PBEsol": -0.074}, "agreement": "The methods agree on the sign. They span 0.018, or 24% of their mean size.", "lowest_site_near_the_fault": {"height_ang": 3.14, "segregation_energy_eV": {"r2SCAN": -0.092, "HSE06": -0.163, "PBEsol": -0.119}}, "sites": [{"height_ang": -0.45, "segregation_energy_eV": {"r2SCAN": -0.068, "HSE06": -0.086, "PBEsol": -0.074}, "r2SCAN": {"without_the_guest": {"stacking": "hexagonal", "neighbours_ang": "3 Al at 2.679, 1 Al at 2.688"}, "neighbours_ang": "2 Al at 2.444, 1 Al at 2.450, 1 Al at 3.018", "gap_on_a_mesh_that_misses_the_band_edges_eV": 1.06}}, {"height_ang": 3.14, "segregation_energy_eV": {"r2SCAN": -0.092, "HSE06": -0.163, "PBEsol": -0.119}, "r2SCAN": {"without_the_guest": {"stacking": "hexagonal", "neighbours_ang": "3 Al at 2.677, 1 Al at 2.688"}, "neighbours_ang": "1 Al at 2.117, 1 Al at 2.162, 2 Al at 3.144", "gap_on_a_mesh_that_misses_the_band_edges_eV": 1.06}}, {"height_ang": -4.03, "segregation_energy_eV": {"r2SCAN": -0.039}, "r2SCAN": {"without_the_guest": {"stacking": "cubic", "neighbours_ang": "4 Al at 2.678"}, "neighbours_ang": "2 Al at 2.435, 1 Al at 2.445, 1 Al at 3.016", "gap_on_a_mesh_that_misses_the_band_edges_eV": 1.03}}, {"height_ang": -11.17, "segregation_energy_eV": {"r2SCAN": -0.066}, "r2SCAN": {"without_the_guest": {"stacking": "cubic", "neighbours_ang": "4 Al at 2.676"}, "neighbours_ang": "1 Al at 2.130, 1 Al at 2.161, 1 Al at 3.136, 1 Al at 3.142", "gap_on_a_mesh_that_misses_the_band_edges_eV": 0.99}}, {"height_ang": 13.84, "role": "the reference", "stands_at_eV": 0.0, "r2SCAN": {"without_the_guest": {"stacking": "cubic", "neighbours_ang": "4 Al at 2.676"}, "neighbours_ang": "1 Al at 2.423, 1 Al at 2.509, 1 Al at 2.625, 1 Al at 2.666", "gap_on_a_mesh_that_misses_the_band_edges_eV": 0.95}}], "clean_fault_r2SCAN": {"energy_mJ_per_m2": 29.4, "expansion_along_the_normal_ang": 0.032, "volume_for_each_site_ang3": 29.55}, "perfect_crystal_r2SCAN": {"space_group": "F-43m (216)", "unstrained_cell_to_which_the_indices_refer": {"a_ang": 6.181, "b_ang": 6.181, "c_ang": 6.181, "alpha": 90.0, "beta": 90.0, "gamma": 90.0}, "bulk_modulus_at_fixed_shape_and_sites_GPa": 56, "unstrained_gap_on_its_own_denser_mesh_eV": 1.49}, "structures_r2SCAN": {"about": "The atoms are those nearest the guest, in Å from it, with z along the fault's normal.", "cell_ang": [[13.112, -7.57, 0.0], [0.0, 15.14, 0.0], [0.0, 0.0, 28.58]], "at_a_height_of_-0.45_ang": ["Al -1.966 1.136 0.899", "Al -0.001 -2.273 0.901", "Al 1.972 1.140 0.901", "Al 0.000 0.001 -3.018", "Sb 2.140 -3.694 0.013", "Sb -2.141 -3.695 0.013", "Sb -4.270 -0.004 0.013", "Sb -2.130 3.701 0.013", "Sb 4.272 -0.004 0.013", "Sb 2.131 3.703 0.013", "Sb -2.149 1.242 3.577", "Sb 0.001 -2.482 3.578", "Sb 2.152 1.243 3.579", "Sb 0.000 -2.573 -3.572", "Sb 2.228 1.287 -3.572", "Sb -2.230 1.288 -3.572", "Al 0.001 0.001 4.565"], "at_the_reference": ["Al -0.023 -0.008 -2.422", "Al -2.060 -1.185 0.804", "Al -0.009 2.481 0.858", "Al 2.178 -1.265 0.873", "Sb 2.132 1.231 -3.485", "Sb -2.137 -1.233 3.494", "Sb -0.004 -2.483 -3.497", "Sb -2.157 1.240 -3.500", "Sb 0.001 2.480 3.529", "Sb -2.148 -3.743 -0.013", "Sb -4.319 0.013 -0.013", "Sb 2.152 -1.240 3.539", "Sb 2.181 3.744 -0.014", "Sb 4.342 0.019 -0.015", "Sb -2.188 3.751 -0.017", "Sb 2.156 -3.776 -0.018"]}, "notes_on_the_results": {"doubts": ["The two farthest sites differ by 0.071 eV, or 77% of the largest energy near the fault, so the reference is that uncertain.", "The lowest form found isn't the same at every site, so a lower one may have been missed at some."]}, "run_times": ["r²SCAN relaxation of the perfect crystal, in VASP (2 atoms): 139 s on 16 vCPUs (AMD EPYC).", "r²SCAN relaxation of a fault, with single points of it and of the perfect crystal, in VASP, 2 runs (16 to 28 atoms): 606 to 911 s each on 32 vCPUs (AMD EPYC, Intel Xeon).", "a search of a guest's sites and forms on the learned potential PET-MAD (192 atoms): 64 s on 16 vCPUs (AMD EPYC).", "r²SCAN runs of the wide cell without a guest, in VASP, 2 runs (192 atoms): 1,050 to 4,555 s each on 32 vCPUs (AMD EPYC).", "r²SCAN relaxation and single point of a guest at one site, in VASP, 10 runs (191 atoms): 2,451 to 5,906 s each on 32 vCPUs (AMD EPYC, Intel Xeon).", "HSE06 single points on r²SCAN's structures, in VASP, 3 runs (191 atoms): 2,873 to 3,319 s each on 32 vCPUs (AMD EPYC, Intel Xeon).", "PBEsol search for the perfect crystal's volume, in VASP (2 atoms): 26 s on 16 vCPUs (AMD EPYC).", "PBEsol single points on r²SCAN's structures, in VASP, 3 runs (191 atoms): 340 to 374 s each on 32 vCPUs (AMD EPYC)."]}